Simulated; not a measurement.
{"formula": "LiLuF4", "space_group": "I4_1/a", "property": "the elastic constants, and the bulk, shear and Young's moduli", "method": {"name": "small strains, starting from the crystal as relaxed in r²SCAN", "program": "VASP 6.6.1", "run_in": "r²SCAN", "as_run": ["VASP strained the relaxed crystal, in r²SCAN."], "in_general": "The cell is strained slightly along each independent direction, its atoms are relaxed, and the elastic constants are read from the stresses, in the ground state's own method and magnetic order. The moduli are Hill's means for a dense polycrystal at 0 K. They say how a perfect crystal gives at first, and nothing of when it yields or breaks. Our DFT code, VASP or ABINIT gives the forces and stresses, and our own scripts fit the constants to them. Outside our DFT code they also relax the atoms, and they correct VASP's stress for its cutoff."}, "notes": ["VASP strained the relaxed crystal, in r²SCAN."], "structure": {"origin_choice": 2, "cell": {"a": 5.121, "c": 10.541}, "sites": [["Li", "4a", 0, 0.25, 0.125], ["Lu", "4b", 0, 0.25, 0.625], ["F", "16f", 0.1658, 0.0323, 0.7939]], "relaxed_in": "r²SCAN", "starting_structure": "a guess, made by putting other elements into another crystal's structure, and relaxing or resizing it with learned potentials"}, "values": {"bulk_modulus_in_GPa": 96, "shear_modulus_in_GPa": 37, "Young's_modulus_in_GPa": 99}, "notes_on_the_results": {"notes": ["Elastic constants in GPa (atoms relaxed under strains of about 1%, x along a and y in the plane of a and b): C₁₁ = 142, C₁₂ = 62.5, C₁₃ = 70.7, C₃₃ = 186, C₄₄ = 43.9, C₆₆ = 24.7, C₁₆ = 12.5.", "A polycrystal, by Hill's mean: bulk modulus 96.4 GPa, shear modulus 37.3 GPa, Young's modulus 99.2 GPa, Poisson's ratio 0.33."]}, "run_times": {"this_calculation": ["The learned potential PET-OMat, finite-difference Hessian to precondition DFT's relaxation, 5 runs (12 atoms): 9 to 14 s each on 4 vCPUs (Intel Xeon), summing to 58 s.", "VASP, r²SCAN relaxation in a fixed cell for the elastic constants, 5 runs (12 atoms, 128 k-points): from 6.0 min (3 steps) to 17 min (4 steps) on 16 vCPUs, summing to 53 min.", "Together these used 14 vCPU-hours."]}}